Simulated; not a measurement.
{"subject": "a clean grain boundary", "material": "TaC (rock salt)", "boundary": "Σ3 (110) twist boundary", "method": "Plane-wave PAW DFT in our DFT code, at 0 K, without vibrations or spin–orbit coupling. The cell is a periodic bicrystal of 104 atoms, with two equivalent boundaries about 14 Å apart. r²SCAN relaxed its atoms (to 0.01 eV/Å, from a shaken start in place of the program's test for saddles) and its third vector, with the other two held at r²SCAN's bulk lattice. The boundary's energy is the bicrystal's excess over the perfect crystal, on the same k-points in the plane. The work of separation is the energy to part one boundary into two faces in the same repeat, so it has no plastic work and no larger reconstruction. The faces are as the cut leaves them, and may keep part of the boundary. r²SCAN relaxed the faces on a coarser mesh, and their energy is on the bicrystal's. The values in PBEsol and RPBE are single points on r²SCAN's structures, scaled evenly to each method's own bulk volume. The bicrystal's mesh has 80 k-points, a Gaussian smearing of 0.15 eV is extrapolated to none, and the smooth cutoff's middle is 450 eV in r²SCAN, 450 eV in PBEsol and 450 eV in RPBE. The search for lower electronic states was on for these energies.", "search": "Potentials only proposed the structures. 1,148 trials, many with annealing, varied the grains' slide and the boundary's number of atoms, in repeats of up to 2 coincidence cells, at the crystal's own composition. Most ran on the learned potential NEP89, and the learned potential PET-MAD ranked the best. The first two searches, which were independent, ended on the same energy. r²SCAN relaxed 5 candidates, and this is the lowest that ended soundly, or the simplest within 0.003 J/m² plus 0.7% of it. The cut is the weakest that the potential found among 72 flat and wavy ones.", "lab_check": "Our energies of conducting compounds' boundaries have no lab check, as we found no usable measurement.", "our_tests": "These are of samples from all our crystals. Of 62 boundaries searched again, about three times as long and from other seeds, 4 fell by 3 to 5% in energy and no other by over 1%. In 30, grains 1.7 times as thick changed the energy by 1.3% on average (at most 6.5%), and the excess volume by 0.03 Å (10% of its mean). Relaxing 13 again, with no symmetry and the program's own tolerances and test for saddles, left 12 within 0.5%, while one grain of the other transformed. On six, VASP's r²SCAN was within 3% of our DFT code's in the work of separation, and in the energy within 4%, or 0.003 J/m² for a twin of 0.02.", "doubts": ["Its work of separation is an upper bound, as a larger repeat or a further search may find a weaker cut."], "geometry": {"disorientation_deg": 60.0, "lower_grain's_directions": {"x": "[1-12]", "y": "[1-1-1]"}, "r²SCAN_lattice_constants_A": [4.462, 4.462, 4.462], "in_series": ["twist on (110), at 70.5° (the twist angle)"]}, "boundary_energy_J_m2": {"r²SCAN": 2.776, "PBEsol": 2.929, "RPBE": 2.543}, "work_of_separation_J_m2": {"r²SCAN": 3.56, "PBEsol": 3.94, "RPBE": 2.93}, "agreement": "The methods agree on the sign of the boundary's energy, and span 14% of r²SCAN's value. The methods agree on the sign of the work of separation, and span 28% of r²SCAN's value.", "r²SCAN_plain_faces": {"about": "r²SCAN relaxed the perfect crystal's slab, 14 Å thick or more and in its smallest repeat, at the flat cut on this plane that the potential found weakest. Where the grains' planes differ, it's the mean of their two slabs. They weren't rebuilt, and here lie well above the faces that the boundary's own cut leaves. The work to those faces is the work of that cleaving less the boundary's energy.", "work_of_cleaving_the_perfect_crystal_J_m2": 6.85, "work_of_separation_to_those_faces_J_m2": 4.07}, "r²SCAN_form": {"about": "A bond joins unlike atoms within 2.79 Å, so any between like atoms go uncounted. An atom is disturbed if its nearest shells, of twelve or more atoms, lie, as a root mean square, over a tenth of the shortest bond from their places in either grain. A hole's radius is the distance from its middle to the nearest nucleus. Counts are for one boundary.", "excess_volume_A3_per_A2": 0.55, "repeat_in_coincidence_cells": 1, "repeat's_area_A2": 42.2, "the_boundary's_plane_is": "no mirror or glide plane", "disturbed_atoms_per_nm2": 52.1, "net_bonds_missing_per_nm2": 16.6, "bonds_cut_in_separation_per_nm2": 18.9, "shortest_distances_A": {"bicrystal": {"C–C": 1.52, "C–Ta": 2.02, "Ta–Ta": 2.6}, "bulk": {"C–C": 3.16, "C–Ta": 2.23, "Ta–Ta": 3.16}}, "roomiest_hole's_radius_A": {"bicrystal": 2.49, "bulk": 1.93}}, "r²SCAN_sites": {"about": "The 12 most disturbed of the boundary's unlike sites, and then the bulk's.", "columns": ["element", "height_over_the_boundary_A", "in_each_repeat", "bonds", "shortest_bond_A", "mean_bond_A", "voronoi_volume_A3", "bader_charge_e"], "rows": [["Ta", 0.58, 1, 5, 2.02, 2.18, 11.6, 1.74], ["Ta", 0.32, 1, 5, 2.14, 2.21, 13.5, 1.62], ["C", 0.18, 1, 5, 2.18, 2.28, 10.3, -1.44], ["C", 0.26, 1, 5, 2.2, 2.23, 13.0, -1.75], ["Ta", -1.58, 1, 5, 2.08, 2.2, 11.7, 1.59], ["Ta", -1.22, 1, 5, 2.15, 2.25, 14.1, 1.92], ["C", -1.29, 1, 5, 2.14, 2.21, 13.3, -1.87], ["C", -1.21, 1, 5, 2.2, 2.28, 10.3, -1.42], ["Ta", 1.87, 1, 5, 2.12, 2.21, 13.4, 1.88], ["C", -1.34, 1, 5, 2.19, 2.24, 13.4, -1.77], ["Ta", -1.35, 1, 5, 2.16, 2.23, 14.3, 1.56], ["C", 1.85, 1, 5, 2.14, 2.2, 13.1, -1.89], ["Ta", "bulk", null, 6, 2.23, 2.23, 11.1, 2.01], ["C", "bulk", null, 6, 2.23, 2.23, 11.1, -2.01]]}, "r²SCAN_other_forms": [{"repeat_in_coincidence_cells": 1, "boundary_energy_J_m2": 2.782, "excess_volume_A3_per_A2": 0.22}, {"repeat_in_coincidence_cells": 2, "boundary_energy_J_m2": 2.783, "excess_volume_A3_per_A2": 0.41}], "r²SCAN_structure": {"about": "The relaxed bicrystal, in Cartesian Å. One boundary lies at z = 14.22, and the other at about 1.", "cell": [[5.465, 0.0, 0.0], [0.0, 7.728, 0.0], [1.229, 2.657, 28.438]], "atoms": ["Ta 0.68 6.45 0.24", "C 0.83 2.62 0.30", "C 4.40 5.14 0.38", "C 5.01 5.15 1.77", "Ta 5.09 1.46 1.78", "C 1.38 7.73 1.85", "C 3.23 2.63 1.90", "Ta 3.17 6.42 1.91", "Ta 1.28 3.86 2.14", "Ta 2.31 1.25 3.32", "C 4.10 7.75 3.37", "Ta 0.43 6.46 3.44", "C 2.29 5.20 3.46", "C 0.42 2.52 3.47", "Ta 4.07 3.89 3.51", "Ta 5.00 1.27 4.98", "C 1.36 7.73 5.01", "Ta 3.19 6.45 5.02", "C 3.18 2.57 5.03", "C 5.01 5.17 5.04", "Ta 1.38 3.87 5.06", "Ta 2.28 1.29 6.58", "C 0.45 2.56 6.58", "Ta 0.44 6.43 6.60", "Ta 4.12 3.88 6.60", "C 4.10 7.73 6.61", "C 2.28 5.16 6.61", "C 1.37 7.72 8.17", "C 3.19 2.57 8.17", "Ta 1.34 3.85 8.18", "Ta 5.03 1.30 8.19", "C 5.02 5.17 8.20", "Ta 3.18 6.44 8.20", "Ta 4.08 3.86 9.72", "C 0.46 2.55 9.75", "C 2.28 5.16 9.75", "Ta 2.28 1.28 9.76", "C 4.11 7.73 9.78", "Ta 0.46 6.45 9.80", "Ta 1.39 3.84 11.27", "C 5.05 5.21 11.31", "C 3.18 2.52 11.32", "Ta 5.03 1.27 11.34", "C 1.37 7.71 11.42", "Ta 3.16 6.48 11.46", "Ta 4.18 3.87 12.64", "Ta 2.29 1.31 12.87", "C 2.24 5.10 12.88", "C 4.08 7.73 12.93", "Ta 5.84 6.27 13.00", "C 5.92 2.58 13.01", "C 1.06 2.59 14.40", "C 4.64 5.10 14.48", "Ta 4.79 9.01 14.54", "Ta 2.73 3.94 14.80", "C 5.62 7.76 16.07", "C 3.79 2.57 16.08", "Ta 3.88 6.39 16.09", "Ta 5.58 3.91 16.10", "Ta 1.92 9.04 16.14", "C 1.96 5.23 16.16", "Ta 1.09 6.50 17.58", "C 2.89 7.76 17.63", "C 4.71 5.22 17.65", "C 1.07 2.59 17.65", "Ta 4.67 9.08 17.67", "Ta 2.90 3.86 17.75", "Ta 5.63 3.91 19.20", "Ta 3.79 6.50 19.23", "C 5.61 7.77 19.25", "C 1.98 5.19 19.25", "Ta 1.98 9.05 19.25", "C 3.81 2.61 19.27", "Ta 1.07 6.47 20.81", "C 2.89 7.76 20.81", "C 4.71 5.20 20.81", "C 1.07 2.62 20.82", "Ta 4.70 9.08 20.82", "Ta 2.91 3.89 20.83", "Ta 3.78 6.50 22.39", "Ta 2.00 9.03 22.40", "C 5.63 7.76 22.40", "C 1.98 5.19 22.41", "C 3.80 2.62 22.41", "Ta 5.62 3.92 22.41", "C 2.89 7.78 23.95", "Ta 4.72 9.07 23.97", "C 4.71 5.20 23.97", "C 1.08 2.61 23.97", "Ta 2.90 3.88 23.99", "Ta 1.06 6.47 24.02", "Ta 3.80 6.52 25.47", "Ta 2.02 9.04 25.55", "C 5.62 7.80 25.57", "C 1.99 5.16 25.57", "C 3.81 2.62 25.59", "Ta 5.61 3.88 25.64", "C 4.73 5.16 27.06", "Ta 4.77 9.07 27.08", "Ta 6.57 6.48 27.12", "Ta 2.81 3.99 27.13", "C 2.90 7.82 27.14", "C 6.54 2.63 27.15", "Ta 3.97 6.44 28.42"]}, "run_times": ["search for the boundary's low forms, on the learned potential NEP89 (in LAMMPS) and the learned potential PET-MAD, 2 runs: 1,063 to 1,079 s each on 16 vCPUs (AMD EPYC).", "r²SCAN relaxation of the bulk, in our DFT code (2 atoms): 16 s on 16 vCPUs (AMD EPYC).", "r²SCAN relaxation of one form of the boundary, with single points of it and of the perfect crystal, in our DFT code, 4 runs (96 to 108 atoms): 1,605 to 2,964 s each on 16 vCPUs (Intel Xeon).", "r²SCAN relaxation of one form of the boundary, with single points of it and of the perfect crystal, in our DFT code (200 atoms): 1,352 s on 32 vCPUs (Intel Xeon).", "r²SCAN single points of the bicrystal and the perfect crystal, in our DFT code, 3 runs (96 to 200 atoms): 70 to 162 s each on one H100.", "search for the weakest cut, on the learned potential PET-MAD (104 atoms): 159 s on 16 vCPUs (AMD EPYC).", "r²SCAN relaxation and single point of the cleaved cell, in our DFT code (104 atoms): 65 s on one H100.", "PBEsol relaxation of the bulk, in our DFT code (2 atoms): 16 s on 16 vCPUs (AMD EPYC).", "PBEsol single points of the bicrystal and the perfect crystal, in our DFT code (104 atoms): 45 s on one H100.", "PBEsol single point of the cleaved cell, in our DFT code (104 atoms): 41 s on one H100.", "RPBE relaxation of the bulk, in our DFT code (2 atoms): 18 s on 16 vCPUs (AMD EPYC).", "RPBE single points of the bicrystal and the perfect crystal, in our DFT code (104 atoms): 50 s on one H100.", "RPBE single point of the cleaved cell, in our DFT code (104 atoms): 37 s on one H100.", "search for the perfect crystal's weakest flat cut, on the learned potential PET-MAD (18 atoms): 24 s on 8 vCPUs (AMD EPYC).", "r²SCAN relaxation and single point of the cleaved cell, in our DFT code (18 atoms): 339 s on 8 vCPUs (Intel Xeon)."]}